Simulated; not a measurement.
{"material": "P6₃/mmc Al₅C₃N(0001) on Pm-3m PbTiO₃(100)", "family": "junctions of semiconductors and insulators", "design": {"substrate": "PbTiO3 Pm-3m", "film": "Al5C3N", "fit": 1}, "method": "One abrupt interface between two stoichiometric slabs in vacuum, at 0 K, with the film strained to the substrate. Indices are on the axes of each space group's standard setting. Each crystal was relaxed beforehand in r²SCAN+rVV10 in VASP. The learned potential PET-MAD ranked its faces and endings, and with D3 chose the arrangement, and but for magnetic metals and some other magnets set the film's thinning and inner displacements and each slab's far face, which DFT holds as they are. r²SCAN+rVV10 in our DFT code (PAW, 480 eV, dipole correction) relaxed up to 6 Å on each side of the interface, and the same atoms of each slab alone, for up to three pairs of endings. The values are those of the pair with the highest work of separation less the cost of its two cuts, which is the potential's less what the bare slabs gain in DFT. Band edges are those of the unstrained bulk crystals in HSE06, plus any spin–orbit shift from r²SCAN in VASP, lined up by the atoms' potentials in each slab's middle, and followed to the interface along any field there.", "check_against_measurements": {"summary": "The valence offsets were compared with published measurements on 103 pairs, whatever face was measured, and the conduction offsets on 40, many of them derived from measured gaps. They were 0.91 and 0.93 eV off (root mean square). Half of the valence offsets were within 0.38 eV, but 19 missed by over 1 eV, and the worst by 3.9 eV. Sorted afterwards, those with a face that is said to be made neutral by a partly filled plane, or with a warning of a field, did no better than predicting no change, and those with a gap of over 6 eV were about 1.2 eV off. The work and the dipole are unchecked. About a fifth of the library was added after this comparison: most of its magnets, ordered alloys and semimetals, every crystal of over 24 atoms, and those with Pr, Nd or a noble gas.", "properties": {"valence offset": {"bar": "missed, with a mean error in a change of 0.92 eV, against a bar of 0.35 and 1.76 for predicting no change", "least_change_taken_as_resolved": "0.95 eV"}, "conduction offset": {"bar": "missed, with a mean error in a change of 0.70 eV, against a bar of 0.35 and 1.42 for predicting no change", "least_change_taken_as_resolved": "0.95 eV"}}}, "warnings": ["Nothing tests how far the two crystals would react in time, or whether this interface could be grown. Other faces, endings or oxygen contents can give very different values."], "caution": "Some of these results are doubtful; see the notes after them.", "substrate": {"formula": "PbTiO3", "space_group": "Pm-3m", "lattice_lengths_A": [3.93, 3.93, 3.93], "face": "(100)", "cells_in_the_ending": 1, "outer_planes_before_relaxing": "TiO₂, PbO at 2.0 Å", "on_the_relaxed_bare_face": "each element's outermost atom lies at a depth of 0.0 Å for O, 0.1 Å for Ti and 1.8 Å for Pb", "hse06_gap_eV": 2.71, "r2scan_rvv10_gap_without_spin_orbit_coupling_eV": 1.91, "spin_orbit_coupling_included": true, "bare_ionisation_energy_eV": 6.34, "bare_electron_affinity_eV": 3.63}, "film": {"formula": "Al5C3N", "space_group": "P6_3/mmc", "lattice_lengths_A": [3.322, 3.322, 20.757], "face": "(0001)", "cells_in_the_ending": 1, "outer_planes_before_relaxing": "AlC, Al at 2.2 Å", "on_the_relaxed_bare_face": "each element's outermost atom lies at a depth of 0.0 Å for Al, 0.2 Å for C and 8.4 Å for N", "note": "The lattice lengths are the unstrained crystal's, and the bare levels the strained film's.", "hse06_gap_eV": 2.3, "r2scan_rvv10_gap_without_spin_orbit_coupling_eV": 1.8, "spin_orbit_coupling_included": false, "bare_ionisation_energy_eV": 4.66, "bare_electron_affinity_eV": 2.36}, "fit": "5 cells of Al₅C₃N(0001) on 3 of PbTiO₃(100), with [1-100] along [011], in 46.3 Å² and 165 atoms; the film is strained by +0.4% and −3.4% in the plane and +0.7% along its normal", "values": {"valence_offset_eV": 1.68, "conduction_offset_eV": 1.27, "work_of_separation_J_per_m2": 1.62, "shortest_distance_across_A": 1.9, "interface_dipole_eV": 0.0, "alignment": "staggered (type II), with the lower conduction edge in PbTiO₃ and the higher valence edge in Al₅C₃N"}, "standard_errors": {}, "definitions": {"valence_offset_eV": "The film's valence edge less the substrate's.", "conduction_offset_eV": "The film's conduction edge less the substrate's.", "work_of_separation_J_per_m2": "The energy to part the interface into two relaxed slabs, with the film still strained.", "shortest_distance_across_A": "The shortest distance between an atom of the substrate and one of the film.", "interface_dipole_eV": "How far joining raises the film's levels against the substrate's, from where a common vacuum level puts them."}, "search": ["the learned potential PET-MAD, with D3's dispersion, relaxed 32 placings of 4 pairs of endings, and has a work of separation of 1.58 J/m² for this one", "PbTiO₃ ends, before relaxing and in one cell of its face, in TiO₂, PbO at 2.0 Å", "Al₅C₃N ends, before relaxing and in one cell of its face, in AlC, Al at 2.2 Å"], "other_endings": ["in the same DFT with Al₅C₃N ending in AlN, AlC at 2.1 Å, which ranks 0.43 J/m² behind: valence offset +2.04 eV, conduction offset +1.63 eV, dipole +0.78 eV and work of separation 1.19 J/m², with a bare ionisation energy of 5.08 eV for Al₅C₃N and Al–O nearest across (its joined cell's furthest atom, of O, moved 0.43 Å; less sure, for a field in a slab and charge in r²SCAN's own bands)", "in the same DFT with PbTiO₃ ending in PbO, TiO₂ at 2.0 Å, which ranks 0.77 J/m² behind: valence offset +1.39 eV, conduction offset +0.98 eV, dipole +0.84 eV and work of separation 0.84 J/m², with a bare ionisation energy of 5.22 eV for PbTiO₃ and Al–O nearest across (its joined cell's furthest atom, of Al, moved 0.39 Å)"], "bonding": "shortest distance across 1.90 Å (Al–O, the film's atom first); contacts within 1.17 times their covalent radii and 0.7 Å of both atoms' shortest: Al–O 10.8 per nm² at 1.90–2.01 Å, C–Ti 6.5 per nm² at 2.19–2.47 Å", "structure": {"cell_A": [[3.93, 3.93, 0.0], [-7.859, 3.93, 0.0], [0.0, 0.0, 51.84]], "symbols": "Pb O Ti O O Pb O Ti O O Pb O Ti O O Pb O Ti O O Pb O Ti O O Pb O Ti O O Pb O Ti O O Pb O Ti O O Pb O Ti O O Pb O Ti O O Pb O Ti O O Pb O Ti O O Pb O Ti O O Pb O Ti O O Pb O Ti O O Al N Al C Al C Al C Al Al N Al C Al C Al C Al Al N Al C Al C Al C Al Al N Al C Al C Al C Al Al N Al C Al C Al C Al Al N Al C Al C Al C Al Al N Al C Al C Al C Al Al N Al C Al C Al C Al Al N Al C Al C Al C Al Al N Al C Al C Al C Al", "substrate_atoms": 75, "positions_from_the_learned_potential_A": [[-3.49, 3.98, 6.57], [-2.1, 5.89, 6.56], [-1.84, 5.92, 8.43], [-3.97, 5.86, 8.48], [-2.09, 3.92, 8.44], [-3.72, 3.96, 10.49], [-2.05, 5.88, 10.45], [-1.96, 5.89, 12.41], [-3.93, 5.89, 12.41], [-1.96, 3.93, 12.41], [-3.93, 3.93, 14.38], [-1.96, 5.89, 14.38], [-1.96, 5.89, 16.34], [-3.93, 5.89, 16.34], [-1.96, 3.93, 16.34], [-3.93, 3.93, 18.31], [-1.96, 5.89, 18.31], [-2.02, 5.9, 20.25], [-3.89, 5.93, 20.28], [-1.93, 3.93, 20.35], [-4.24, 4.03, 22.47], [-1.88, 6.08, 22.27], [-1.86, 5.54, 24.12], [-3.62, 5.76, 24.48], [-1.99, 3.84, 23.68], [-7.42, 3.98, 6.57], [1.83, 1.96, 6.56], [-5.77, 5.92, 8.43], [-0.04, 1.93, 8.48], [-6.02, 3.92, 8.44], [-7.65, 3.96, 10.49], [1.88, 1.95, 10.45], [-5.89, 5.89, 12.41], [0.0, 1.96, 12.41], [-5.89, 3.93, 12.41], [0.0, 0.0, 14.38], [-5.89, 5.89, 14.38], [-5.89, 5.89, 16.34], [0.0, 1.96, 16.34], [-5.89, 3.93, 16.34], [0.0, 0.0, 18.31], [-5.89, 5.89, 18.31], [1.94, 1.94, 20.23], [0.03, 2.01, 20.28], [-5.85, 3.96, 20.24], [-4.03, 7.69, 22.28], [2.04, 2.13, 22.31], [1.65, 2.16, 24.34], [-0.15, 2.47, 24.27], [-6.01, 4.27, 24.42], [0.44, 3.98, 6.57], [-2.1, 1.96, 6.56], [-1.84, 1.99, 8.43], [-0.04, 5.86, 8.48], [1.84, 3.92, 8.44], [0.21, 3.96, 10.49], [-2.05, 1.95, 10.45], [-1.96, 1.96, 12.41], [-0.0, 5.89, 12.41], [1.96, 3.93, 12.41], [0.0, 3.93, 14.38], [-1.96, 1.96, 14.38], [-1.96, 1.96, 16.34], [-0.0, 5.89, 16.34], [1.96, 3.93, 16.34], [0.0, 3.93, 18.31], [-1.96, 1.96, 18.31], [-2.04, 1.93, 20.22], [0.02, 5.87, 20.24], [2.02, 3.93, 20.17], [-0.09, 3.84, 21.95], [-1.91, 1.7, 22.22], [-2.01, 1.89, 24.07], [-3.86, 2.14, 24.27], [2.44, 3.97, 24.33], [-1.96, 1.74, 45.15], [2.52, 3.85, 45.28], [2.52, 3.86, 43.24], [-1.96, 1.74, 42.91], [-1.95, 1.75, 41.0], [2.49, 3.83, 40.0], [-0.14, 1.21, 39.0], [-0.12, 1.22, 37.09], [2.47, 3.81, 36.78], [-0.12, 1.22, 34.77], [2.47, 3.81, 34.78], [2.48, 3.81, 32.76], [-0.12, 1.22, 32.46], [-0.14, 1.25, 30.54], [2.47, 3.85, 29.56], [-1.95, 1.78, 28.46], [-1.96, 1.79, 26.47], [2.63, 3.91, 26.22], [-4.31, 4.1, 45.15], [-3.77, 2.28, 45.28], [-3.77, 2.28, 43.24], [-4.32, 4.1, 42.91], [-4.31, 4.11, 41.0], [-3.79, 2.26, 40.0], [-2.49, 3.57, 39.0], [-2.48, 3.58, 37.09], [-3.81, 2.24, 36.78], [-2.48, 3.57, 34.77], [-3.81, 2.24, 34.78], [-3.81, 2.24, 32.76], [-2.48, 3.57, 32.46], [-2.45, 3.56, 30.53], [-3.78, 2.23, 29.55], [-4.31, 4.08, 28.68], [-4.34, 4.01, 26.85], [-3.82, 2.32, 26.2], [-1.17, 4.88, 45.15], [-0.63, 3.07, 45.28], [-0.63, 3.07, 43.24], [-1.17, 4.88, 42.91], [-1.16, 4.89, 41.0], [-0.65, 3.05, 40.0], [0.65, 4.35, 39.0], [0.66, 4.36, 37.09], [-0.67, 3.03, 36.78], [0.66, 4.36, 34.77], [-0.67, 3.03, 34.78], [-0.67, 3.03, 32.76], [0.67, 4.36, 32.46], [0.66, 4.36, 30.51], [-0.64, 3.06, 29.45], [-1.21, 4.92, 28.43], [-1.28, 4.9, 26.43], [-0.53, 3.09, 26.13], [1.19, 2.53, 45.15], [-6.13, 4.64, 45.28], [-6.13, 4.64, 43.24], [1.18, 2.52, 42.91], [1.19, 2.53, 41.0], [-6.15, 4.62, 40.0], [-4.85, 5.92, 39.0], [-4.84, 5.93, 37.09], [-6.17, 4.6, 36.78], [-4.84, 5.93, 34.77], [-6.17, 4.6, 34.78], [-6.17, 4.6, 32.76], [-4.84, 5.93, 32.46], [-4.88, 5.93, 30.57], [-6.15, 4.64, 29.63], [1.27, 2.5, 28.47], [1.31, 2.45, 26.49], [-6.1, 4.38, 26.31], [-3.53, 7.24, 45.15], [-2.98, 5.43, 45.28], [-2.98, 5.43, 43.24], [-3.53, 7.24, 42.91], [-3.52, 7.25, 41.0], [-3.01, 5.41, 40.0], [-1.71, 6.71, 39.0], [-1.7, 6.72, 37.09], [-3.03, 5.39, 36.78], [-1.7, 6.72, 34.77], [-3.03, 5.39, 34.78], [-3.03, 5.39, 32.76], [-1.69, 6.72, 32.46], [-1.68, 6.66, 30.57], [-2.99, 5.39, 29.62], [-3.52, 7.26, 28.71], [-3.58, 7.24, 26.88], [-3.26, 5.45, 26.34]], "relaxed_positions_A": [[-3.49, 3.98, 6.57], [-2.1, 5.89, 6.56], [-1.84, 5.92, 8.43], [-3.97, 5.86, 8.48], [-2.09, 3.92, 8.44], [-3.72, 3.96, 10.49], [-2.05, 5.88, 10.45], [-1.96, 5.89, 12.41], [-3.93, 5.89, 12.41], [-1.96, 3.93, 12.41], [-3.93, 3.93, 14.38], [-1.96, 5.89, 14.38], [-1.96, 5.89, 16.34], [-3.93, 5.89, 16.34], [-1.96, 3.93, 16.34], [-3.93, 3.93, 18.31], [-1.96, 5.89, 18.31], [-2.02, 5.89, 20.27], [-3.89, 5.94, 20.28], [-1.94, 3.94, 20.35], [-4.21, 4.02, 22.48], [-1.89, 6.06, 22.26], [-1.86, 5.55, 24.13], [-3.63, 5.77, 24.49], [-1.99, 3.84, 23.71], [-7.42, 3.98, 6.57], [1.83, 1.96, 6.56], [-5.77, 5.92, 8.43], [-0.04, 1.93, 8.48], [-6.02, 3.92, 8.44], [-7.65, 3.96, 10.49], [1.88, 1.95, 10.45], [-5.89, 5.89, 12.41], [0.0, 1.96, 12.41], [-5.89, 3.93, 12.41], [0.0, 0.0, 14.38], [-5.89, 5.89, 14.38], [-5.89, 5.89, 16.34], [0.0, 1.96, 16.34], [-5.89, 3.93, 16.34], [0.0, 0.0, 18.31], [-5.89, 5.89, 18.31], [1.93, 1.93, 20.26], [0.04, 2.01, 20.29], [-5.84, 3.96, 20.24], [-4.03, 7.72, 22.28], [2.03, 2.11, 22.3], [1.66, 2.16, 24.35], [-0.14, 2.47, 24.24], [-6.01, 4.26, 24.42], [0.44, 3.98, 6.57], [-2.1, 1.96, 6.56], [-1.84, 1.99, 8.43], [-0.04, 5.86, 8.48], [1.84, 3.92, 8.44], [0.21, 3.96, 10.49], [-2.05, 1.95, 10.45], [-1.96, 1.96, 12.41], [0.0, 5.89, 12.41], [1.96, 3.93, 12.41], [0.0, 3.93, 14.38], [-1.96, 1.96, 14.38], [-1.96, 1.96, 16.34], [0.0, 5.89, 16.34], [1.96, 3.93, 16.34], [0.0, 3.93, 18.31], [-1.96, 1.96, 18.31], [-2.05, 1.91, 20.27], [0.02, 5.87, 20.24], [2.02, 3.93, 20.17], [-0.09, 3.84, 21.99], [-1.92, 1.71, 22.21], [-2.0, 1.9, 24.14], [-3.88, 2.16, 24.27], [2.42, 3.97, 24.32], [-1.96, 1.76, 45.18], [2.51, 3.87, 45.32], [2.52, 3.88, 43.27], [-1.96, 1.76, 42.94], [-1.95, 1.77, 41.03], [2.49, 3.85, 40.04], [-0.14, 1.23, 39.04], [-0.13, 1.24, 37.12], [2.47, 3.83, 36.82], [-0.13, 1.24, 34.81], [2.47, 3.83, 34.81], [2.47, 3.83, 32.8], [-0.12, 1.24, 32.5], [-0.15, 1.27, 30.57], [2.46, 3.88, 29.58], [-1.96, 1.8, 28.48], [-1.96, 1.82, 26.45], [2.64, 3.92, 26.21], [-4.32, 4.12, 45.18], [-3.77, 2.3, 45.32], [-3.77, 2.3, 43.27], [-4.32, 4.11, 42.94], [-4.31, 4.12, 41.03], [-3.8, 2.28, 40.04], [-2.5, 3.58, 39.04], [-2.48, 3.59, 37.12], [-3.82, 2.26, 36.82], [-2.48, 3.59, 34.81], [-3.82, 2.26, 34.81], [-3.81, 2.26, 32.8], [-2.48, 3.59, 32.5], [-2.46, 3.58, 30.57], [-3.78, 2.25, 29.57], [-4.31, 4.11, 28.7], [-4.33, 4.03, 26.87], [-3.84, 2.36, 26.19], [-1.17, 4.9, 45.18], [-0.63, 3.09, 45.32], [-0.63, 3.09, 43.27], [-1.18, 4.9, 42.94], [-1.17, 4.91, 41.03], [-0.65, 3.07, 40.04], [0.65, 4.37, 39.04], [0.66, 4.38, 37.12], [-0.67, 3.05, 36.82], [0.66, 4.38, 34.81], [-0.67, 3.05, 34.81], [-0.67, 3.05, 32.8], [0.66, 4.38, 32.5], [0.66, 4.38, 30.55], [-0.64, 3.08, 29.46], [-1.21, 4.95, 28.46], [-1.29, 4.93, 26.45], [-0.52, 3.14, 26.1], [1.18, 2.54, 45.18], [-6.13, 4.66, 45.32], [-6.13, 4.66, 43.27], [1.18, 2.54, 42.94], [1.19, 2.55, 41.03], [-6.15, 4.64, 40.04], [-4.85, 5.94, 39.04], [-4.84, 5.95, 37.12], [-6.17, 4.62, 36.82], [-4.84, 5.95, 34.81], [-6.17, 4.62, 34.81], [-6.17, 4.62, 32.8], [-4.84, 5.95, 32.5], [-4.89, 5.95, 30.61], [-6.16, 4.67, 29.65], [1.26, 2.52, 28.5], [1.32, 2.46, 26.49], [-6.09, 4.38, 26.32], [-3.53, 7.26, 45.18], [-2.99, 5.45, 45.32], [-2.99, 5.45, 43.27], [-3.53, 7.26, 42.94], [-3.52, 7.27, 41.03], [-3.01, 5.43, 40.04], [-1.71, 6.73, 39.04], [-1.7, 6.74, 37.12], [-3.03, 5.41, 36.82], [-1.7, 6.74, 34.81], [-3.03, 5.41, 34.81], [-3.03, 5.4, 32.8], [-1.69, 6.74, 32.5], [-1.69, 6.68, 30.6], [-2.99, 5.42, 29.64], [-3.53, 7.29, 28.73], [-3.59, 7.27, 26.9], [-3.27, 5.48, 26.36]], "largest_force_eV_per_A": 0.061}, "notes_on_the_results": {"warnings": ["The crystals have begun to react or mix, and the values include that. These atoms have lost at least half of their shortest bonds to their own crystal, and are bonded to the other: 2 O of PbTiO₃ (from Ti to Al)."]}, "run_times": ["structure search with the learned potential PET-MAD and D3 (165 atoms): 551 s on 16 vCPUs (Intel Xeon).", "r²SCAN+rVV10 potentials and edges of a bulk crystal in our DFT code, 2 runs (5 to 18 atoms): 7 to 10 s each on 16 vCPUs (AMD EPYC).", "HSE06 band edges of a bulk crystal in our DFT code, 2 runs (5 to 18 atoms): 5 to 8 s each on 16 vCPUs (AMD EPYC).", "r²SCAN+rVV10 relaxation of a slab in our DFT code, 7 runs (75 to 165 atoms): 40 to 532 s each on 16 vCPUs (AMD EPYC).", "r²SCAN+rVV10 single point of a slab in our DFT code, 7 runs (75 to 165 atoms): 26 to 264 s each on 16 vCPUs (AMD EPYC, Intel Xeon)."]}